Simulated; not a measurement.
{"material": "Fd-3m ZrW₂(110) on F-43m GaP(110)", "family": "metals on semiconductors and insulators", "design": {"substrate": "GaP", "film": "ZrW2", "fit": 1}, "method": "One abrupt interface between two stoichiometric slabs in vacuum, at 0 K, with the film strained to the substrate. Indices are on the axes of each space group's standard setting. Each crystal was relaxed beforehand in r²SCAN+rVV10 in VASP. The learned potential PET-MAD ranked its faces and endings, and with D3 chose the arrangement, and but for magnetic metals and some other magnets set the film's thinning and inner displacements and each slab's far face, which DFT holds as they are. r²SCAN+rVV10 in our DFT code (PAW, 480 eV, dipole correction) relaxed up to 6 Å on each side of the interface, and the same atoms of each slab alone, for up to three pairs of endings. The values are those of the pair with the highest work of separation less the cost of its two cuts, which is the potential's less what the bare slabs gain in DFT. Band edges are those of the unstrained bulk crystals in HSE06, plus any spin–orbit shift from r²SCAN in VASP, lined up by the atoms' potentials in each slab's middle, and followed to the interface along any field there.", "check_against_measurements": {"summary": "The barriers were compared with published measurements on 249 pairs, whatever face was measured and with a pair's two barriers related by its measured gap, and were 0.45 eV off for electrons and 0.53 for holes (root mean square), with the largest misses on wide gaps. Their differences between two substrates under one metal beat predicting none, though for electrons only narrowly without the gaps of over 5 eV, but those between two metals on one substrate didn't: they were 0.44 eV off against 0.38, though 70% of those measured at 0.2 eV or more had the right sign. The works were compared with those of 62 pairs, mostly from liquid drops on ceramics or glass and then raised by 28% (the median by which the solid metals' calculated surface energies exceed their liquids' measured surface tensions), and were 0.76 J/m² too high on average, most of all on nitrides, SiC and diamond, and their differences were worse than predicting none (1.04 against 0.54 J/m²). The dipole is unchecked. Where two metals' barriers were calculated to differ by 0.65 eV or more, the measured difference was typically a third of that, so a ranking of metals is the calculation's, and may not hold in real contacts. The 25 electron barriers that were calculated at 0.6 eV or less, with 1.5 eV or more for holes, were 0.5 eV too low on average. About a fifth of the library was added after this comparison: most of its magnets, ordered alloys and semimetals, every crystal of over 24 atoms, and those with Pr, Nd or a noble gas. Eleven electron barriers with those metals, seven of them Cr's, were then 0.77 eV off, or 0.43 without Cr on BN, which was 2.2 eV too low. Three more were stopped unfinished.", "properties": {"electron barrier": {"bar": "missed, with an error in a change of substrate of 0.63 eV, against a bar of 0.40 and 1.31 for predicting no change", "least_change_taken_as_resolved": "0.65 eV"}, "hole barrier": {"bar": "missed, with an error in a change of substrate of 0.80 eV, against a bar of 0.40 and 1.71 for predicting no change", "least_change_taken_as_resolved": "0.8 eV"}}, "failed": {"a barrier's change between two metals on one substrate": "an error of 0.44 eV, against a bar of 0.40 and 0.38 for predicting no change", "work of separation": "an error in a change of 1.04 J/m², against a bar of 0.45 and 0.54 for predicting no change"}}, "known_limit": "Against measurements of liquid metals on crystals with a gap, this method's works of separation did worse than predicting no change. They are those of ideal, clean faces, and can be many times the measured ones, above all on diamond, SiC and nitrides. Our DFT code often warns that a k-mesh, which is shifted off Γ, lacks the crystal's symmetry. For 107 bulk crystals with that warning, the HSE06 gaps were within 0.1 eV of VASP's. Its effect on the slabs is untested.", "warnings": ["Nothing tests how far the two crystals would react in time, or whether this interface could be grown. Other faces, endings or oxygen contents can give very different values."], "caution": "Some of these results are doubtful; see the notes after them.", "substrate": {"formula": "GaP", "space_group": "F-43m", "lattice_lengths_A": [5.434, 5.434, 5.434], "face": "(110)", "cells_in_the_ending": 1, "outer_planes_before_relaxing": "GaP, GaP at 1.9 Å", "on_the_relaxed_bare_face": "each element's outermost atom lies at a depth of 0.0 Å for P and 0.6 Å for Ga", "hse06_gap_eV": 2.21, "r2scan_rvv10_gap_without_spin_orbit_coupling_eV": 1.79, "spin_orbit_coupling_included": true, "bare_ionisation_energy_eV": 5.75, "bare_electron_affinity_eV": 3.54}, "film": {"formula": "ZrW2", "space_group": "Fd-3m", "lattice_lengths_A": [7.607, 7.607, 7.607], "face": "(110)", "cells_in_the_ending": 1, "outer_planes_before_relaxing": "W, Zr₂W₂ at 1.3 Å, W₂ at 2.7 Å (the cut goes through a plane of W₂, and leaves it partly filled, with W)", "on_the_relaxed_bare_face": "each element's outermost atom lies at a depth of 0.0 Å for W and 1.2 Å for Zr", "note": "The lattice lengths are the unstrained crystal's, and the bare levels the strained film's.", "bare_work_function_eV": 4.13}, "fit": "1 cell of ZrW₂(110) on 2 of GaP(110), with [1-10] along [001], in 41.8 Å² and 70 atoms; the film is strained by +1.0% and +1.0% in the plane and −0.7% along its normal", "values": {"electron_barrier_eV": 1.58, "hole_barrier_eV": 0.63, "work_of_separation_J_per_m2": 3.68, "shortest_distance_across_A": 2.37, "interface_dipole_eV": -0.99}, "standard_errors": {}, "definitions": {"electron_barrier_eV": "The substrate's conduction edge less the Fermi level.", "hole_barrier_eV": "The Fermi level less the substrate's valence edge.", "work_of_separation_J_per_m2": "The energy to part the interface into two relaxed slabs, with the film still strained.", "shortest_distance_across_A": "The shortest distance between an atom of the substrate and one of the film.", "interface_dipole_eV": "How far joining raises the film's levels against the substrate's, from where a common vacuum level puts them."}, "search": ["the learned potential PET-MAD, with D3's dispersion, relaxed 30 placings of 3 pairs of endings, and has a work of separation of 3.63 J/m² for this one", "GaP ends, before relaxing and in one cell of its face, in GaP, GaP at 1.9 Å", "ZrW₂ ends, before relaxing and in one cell of its face, in W, Zr₂W₂ at 1.3 Å, W₂ at 2.7 Å (the cut goes through a plane of W₂, and leaves it partly filled, with W)"], "other_endings": ["in the same DFT with ZrW₂ ending in Zr₂W₂, W₂ at 1.3 Å, Zr₂W₂ at 2.7 Å, which ranks 0.24 J/m² behind: electron barrier 1.13 eV, hole barrier 1.08 eV, dipole −0.65 eV and work of separation 3.41 J/m², with a bare work function of 4.01 eV for ZrW₂ and W–P nearest across (its joined cell's furthest atom, of Ga, moved 1.09 Å; less sure, for the start of a reaction or of mixing)", "in the same DFT with ZrW₂ ending in W₂, Zr₂W₂ at 1.3 Å, W₂ at 2.7 Å, which ranks 0.41 J/m² behind: electron barrier 0.97 eV, hole barrier 1.24 eV, dipole −0.76 eV and work of separation 3.28 J/m², with a bare work function of 3.75 eV for ZrW₂ and W–P nearest across (its joined cell's furthest atom, of Ga, moved 2.71 Å; less sure, for a rearranged joined cell)"], "bonding": "shortest distance across 2.37 Å (W–P, the film's atom first); contacts within 1.17 times their covalent radii and 0.7 Å of both atoms' shortest: W–P 19.2 per nm² at 2.37–2.91 Å, Zr–P 7.2 per nm² at 2.62–2.80 Å, W–Ga 9.6 per nm² at 2.69–3.04 Å, Zr–Ga 7.2 per nm² at 2.89–3.17 Å", "structure": {"cell_A": [[0.0, 5.434, 0.0], [-7.685, 0.0, 0.0], [0.0, 0.0, 44.8]], "symbols": "Ga P Ga P Ga P Ga P Ga P Ga P Ga P Ga P Ga P Ga P Ga P Ga P Ga P Ga P Ga P Ga P Ga P Ga P Ga P Ga P W Zr Zr W W W W Zr Zr W W W W Zr Zr W W W W Zr Zr W W W W Zr Zr W W W", "substrate_atoms": 40, "positions_from_the_learned_potential_A": [[-1.93, 2.34, 7.32], [-3.85, 1.2, 6.72], [-3.84, 0.0, 8.77], [-1.92, 4.08, 8.86], [-1.92, 2.7, 10.79], [-3.84, 1.34, 10.75], [-3.84, 0.0, 12.69], [-1.92, 4.08, 12.69], [-1.92, 2.72, 14.61], [-3.84, 1.36, 14.61], [-3.84, 0.0, 16.53], [-1.92, 4.08, 16.53], [-1.92, 2.72, 18.45], [-3.84, 1.36, 18.45], [-3.86, 5.4, 20.36], [-1.9, 4.1, 20.38], [-1.82, 2.65, 22.22], [-3.87, 1.51, 22.13], [-3.85, 0.54, 24.21], [-1.48, 3.39, 24.48], [-5.77, 2.34, 7.32], [-0.01, 1.2, 6.72], [-0.0, 0.0, 8.77], [-5.77, 4.08, 8.86], [-5.76, 2.7, 10.79], [-0.0, 1.34, 10.75], [0.0, 0.0, 12.69], [-5.76, 4.08, 12.69], [-5.76, 2.72, 14.61], [0.0, 1.36, 14.61], [0.0, 0.0, 16.53], [-5.76, 4.08, 16.53], [-5.76, 2.72, 18.45], [0.0, 1.36, 18.45], [-7.68, 0.03, 20.41], [-5.8, 4.07, 20.31], [-5.87, 2.81, 22.29], [-7.67, 1.19, 22.49], [-6.09, 4.61, 23.95], [-4.83, 2.9, 25.45], [-0.79, 0.43, 38.08], [-5.63, 0.43, 36.91], [-7.55, 3.15, 36.91], [-2.68, 4.48, 36.99], [-2.68, 1.81, 37.0], [-4.59, 3.15, 35.82], [-0.73, 0.43, 35.64], [-1.73, 3.15, 34.38], [-3.62, 0.43, 34.41], [-6.47, 1.8, 34.37], [-6.47, 4.49, 34.37], [-0.73, 0.43, 33.01], [-4.57, 3.15, 33.03], [-5.54, 0.43, 31.7], [-7.46, 3.15, 31.7], [-2.66, 4.51, 31.7], [-2.66, 1.79, 31.7], [-4.58, 3.15, 30.41], [-0.76, 0.43, 30.33], [-1.7, 3.15, 28.98], [-3.61, 0.43, 29.01], [-6.51, 1.78, 29.04], [-6.52, 4.51, 29.03], [-0.73, 0.42, 27.62], [-4.54, 3.14, 27.81], [-5.55, 0.42, 26.45], [-7.38, 3.11, 26.42], [-2.75, 4.53, 26.27], [-2.64, 1.82, 26.26], [-0.73, 0.41, 24.95]], "relaxed_positions_A": [[-1.93, 2.34, 7.32], [-3.85, 1.2, 6.72], [-3.84, 0.0, 8.77], [-1.92, 4.08, 8.86], [-1.92, 2.7, 10.79], [-3.84, 1.34, 10.75], [-3.84, 0.0, 12.69], [-1.92, 4.08, 12.69], [-1.92, 2.72, 14.61], [-3.84, 1.36, 14.61], [-3.84, 0.0, 16.53], [-1.92, 4.08, 16.53], [-1.92, 2.72, 18.45], [-3.84, 1.36, 18.45], [-3.88, 5.42, 20.36], [-1.91, 4.11, 20.38], [-1.86, 2.65, 22.21], [-3.91, 1.49, 22.19], [-3.72, 0.46, 24.23], [-1.43, 3.26, 24.5], [-5.77, 2.34, 7.32], [-0.01, 1.2, 6.72], [-0.0, 0.0, 8.77], [-5.77, 4.08, 8.86], [-5.76, 2.7, 10.79], [-0.0, 1.34, 10.75], [0.0, 0.0, 12.69], [-5.76, 4.08, 12.69], [-5.76, 2.72, 14.61], [0.0, 1.36, 14.61], [0.0, 0.0, 16.53], [-5.76, 4.08, 16.53], [-5.76, 2.72, 18.45], [0.0, 1.36, 18.45], [-7.68, 0.02, 20.4], [-5.8, 4.06, 20.33], [-5.92, 2.81, 22.32], [-7.7, 1.18, 22.47], [-6.17, 4.66, 23.97], [-4.82, 2.94, 25.49], [-0.75, 0.43, 38.11], [-5.6, 0.43, 36.95], [-7.52, 3.15, 36.94], [-2.65, 4.48, 37.03], [-2.64, 1.81, 37.04], [-4.55, 3.15, 35.86], [-0.69, 0.43, 35.67], [-1.69, 3.15, 34.42], [-3.58, 0.43, 34.45], [-6.44, 1.8, 34.41], [-6.44, 4.49, 34.41], [-0.69, 0.43, 33.05], [-4.53, 3.15, 33.07], [-5.5, 0.43, 31.74], [-7.42, 3.15, 31.74], [-2.62, 4.51, 31.74], [-2.62, 1.79, 31.74], [-4.55, 3.15, 30.44], [-0.72, 0.44, 30.37], [-1.67, 3.15, 29.02], [-3.57, 0.44, 29.04], [-6.47, 1.78, 29.08], [-6.48, 4.51, 29.07], [-0.72, 0.43, 27.67], [-4.51, 3.15, 27.83], [-5.52, 0.43, 26.51], [-7.39, 3.13, 26.47], [-2.68, 4.52, 26.29], [-2.62, 1.82, 26.3], [-0.77, 0.46, 24.95]], "largest_force_eV_per_A": 0.047}, "notes_on_the_results": {"warnings": ["The joined cell has rearranged, moving an atom of P in GaP by 2.0 Å, and another search could end elsewhere.", "The crystals have begun to react or mix, and the values include that. These atoms have lost at least half of their shortest bonds to their own crystal, and are bonded to the other: 1 P of GaP (from Ga to W)."]}, "run_times": ["structure search with the learned potential PET-MAD and D3 (70 atoms): 155 s on 16 vCPUs (AMD EPYC).", "r²SCAN+rVV10 potentials and edges of a bulk crystal in our DFT code (2 atoms): 3 s on 16 vCPUs (AMD EPYC).", "HSE06 band edges of a bulk crystal in our DFT code (2 atoms): 8 s on 16 vCPUs (Intel Xeon).", "r²SCAN+rVV10 relaxation of a slab in our DFT code, 7 runs (30 to 70 atoms): 30 to 267 s each on 16 vCPUs (AMD EPYC, Intel Xeon).", "r²SCAN+rVV10 single point of a slab in our DFT code, 7 runs (30 to 70 atoms): 26 to 133 s each on 16 vCPUs (AMD EPYC)."]}